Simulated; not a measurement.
{"material": "amorphous Si₁₃Ga₈Se₅₀.₆Te₂₈.₄", "family": "chalcogenide glasses", "design": {"Ge": 0, "As": 0, "Sb": 0, "Si": 13, "Ga": 8, "chalcogens": {"Se": 64, "Te": 36}}, "nominal_atomic_percent": {"Si": 13, "Ga": 8, "Se": 50.56, "Te": 28.44}, "method": "One small cell of this glass, which a learned potential quenched from the melt. r²SCAN-D3 in the DFT code relaxed the atoms without spin, in a cell whose volume the potential had set, and HSE06 was run on the result. A gap lies between a cell's highest filled and lowest empty levels at Γ. The gap without tail states leaves about four orbitals per hundred atoms out of each band. The formation energy is from the elements' crystals, with no correction. The quench is many orders of magnitude faster than any real melt's, and the glass has no hydrogen or pores, so a deposited film may be denser or lighter. This composition may crystallise or unmix when it is really melted. In tests r²SCAN-D3 lowered the potential's resting cells by 20 to 75 meV/atom, so the potential's structures are approximate.", "check_against_measurements": "None of these values has been checked against measurements.", "atoms_in_the_cell": {"Ga": 6, "Se": 39, "Si": 10, "Te": 22}, "shows_crystalline_order": false, "formation_energy_ev_per_atom": -0.225, "r2scan_gap_ev": 0.734, "r2scan_gap_without_tail_states_ev": 1.458, "hse06_gap_ev": 1.083, "hse06_gap_without_tail_states_ev": 1.926, "relaxation": {"converged": true, "steps": 18, "energy_change_ev": -2.696, "largest_force_left_ev_per_angstrom": 0.055}, "structure_from_the_learned_potential": {"cubic_cell_side_angstrom": 13.589, "positions_angstrom": {"Ga": [[5.325, 3.337, 12.761], [8.53, 2.869, 11.267], [11.925, 13.143, 1.425], [6.54, 4.651, 9.654], [8.22, 5.668, 13.496], [5.543, 1.103, 8.8]], "Se": [[10.675, 8.957, 9.389], [8.398, 7.973, 0.607], [7.158, 1.879, 12.902], [13.005, 10.342, 11.694], [12.317, 5.762, 10.191], [5.816, 12.603, 9.94], [2.203, 12.941, 4.505], [5.863, 5.298, 0.665], [10.399, 0.424, 5.586], [2.707, 11.807, 8.013], [8.632, 0.997, 2.635], [10.918, 2.663, 11.45], [8.427, 5.363, 11.085], [11.918, 7.151, 12.99], [4.532, 4.498, 10.858], [13.509, 4.566, 4.898], [4.799, 7.599, 3.95], [0.179, 4.783, 1.552], [10.979, 11.497, 2.955], [0.37, 8.592, 8.331], [3.348, 1.467, 9.85], [9.895, 4.253, 0.954], [10.928, 6.601, 6.69], [7.695, 11.454, 4.548], [0.617, 12.402, 0.888], [10.352, 12.958, 13.168], [2.884, 11.735, 11.827], [7.562, 2.483, 8.981], [7.621, 11.21, 12.406], [7.475, 8.619, 9.568], [6.411, 5.901, 7.623], [12.129, 1.808, 2.427], [0.056, 0.604, 11.312], [11.587, 2.953, 7.721], [2.998, 7.258, 2.481], [5.244, 0.618, 6.434], [1.785, 1.791, 7.106], [9.804, 4.006, 4.62], [6.453, 9.595, 7.691]], "Si": [[12.631, 10.133, 9.429], [11.552, 4.476, 6.044], [0.675, 12.197, 12.214], [11.35, 0.46, 11.479], [3.564, 12.8, 9.909], [9.411, 12.827, 3.883], [12.046, 7.33, 8.564], [11.668, 5.642, 1.087], [10.336, 1.918, 3.852], [3.088, 13.557, 6.542]], "Te": [[4.039, 11.4, 3.564], [8.597, 7.603, 3.079], [5.123, 13.007, 1.571], [3.705, 8.15, 10.022], [4.606, 4.466, 6.582], [1.223, 4.064, 12.939], [3.134, 2.217, 0.403], [7.202, 11.187, 1.307], [0.053, 4.082, 8.792], [12.479, 12.285, 8.147], [5.939, 9.19, 11.537], [2.247, 7.49, 12.186], [3.572, 3.136, 3.07], [12.387, 8.961, 1.204], [10.202, 13.006, 9.472], [3.53, 8.594, 5.923], [0.507, 2.033, 4.857], [8.189, 11.366, 7.071], [6.175, 3.917, 2.839], [11.411, 7.204, 3.214], [2.567, 6.267, 7.101], [3.513, 8.907, 0.588]]}}, "structure_relaxed_by_dft": {"cubic_cell_side_angstrom": 13.589, "positions_angstrom": {"Ga": [[5.353, 3.227, 12.659], [8.514, 2.728, 11.258], [12.023, 13.159, 1.423], [6.622, 4.712, 9.602], [8.198, 5.705, 13.464], [5.622, 1.102, 8.85]], "Se": [[10.75, 8.804, 9.348], [8.083, 7.964, 0.778], [7.099, 1.662, 12.807], [12.999, 10.396, 11.636], [12.512, 5.693, 10.134], [5.804, 12.419, 9.75], [1.969, 12.836, 4.75], [5.874, 5.116, 0.608], [10.955, 0.323, 5.626], [2.475, 12.105, 8.073], [8.688, 0.598, 3.047], [10.862, 2.52, 11.379], [8.527, 5.234, 11.086], [11.606, 7.417, 12.724], [4.623, 4.629, 10.871], [13.589, 4.639, 4.811], [4.619, 7.4, 3.588], [0.189, 5.098, 1.299], [11.485, 11.479, 3.13], [0.383, 8.65, 8.155], [3.541, 1.567, 9.998], [9.984, 4.403, 0.856], [11.051, 6.498, 6.636], [8.522, 10.799, 5.038], [0.661, 12.444, 0.863], [10.419, 12.822, 13.282], [2.901, 11.918, 11.898], [7.581, 2.48, 8.946], [6.526, 11.318, 12.864], [7.775, 9.0, 10.341], [6.676, 5.794, 7.477], [12.096, 1.882, 2.275], [13.53, 0.545, 11.147], [11.804, 2.859, 7.723], [2.645, 7.246, 2.284], [5.265, 0.712, 6.425], [2.044, 2.234, 6.725], [9.872, 3.795, 4.715], [6.89, 9.129, 8.157]], "Si": [[12.628, 10.111, 9.373], [11.684, 4.358, 6.033], [0.64, 12.269, 12.196], [11.251, 0.315, 11.462], [3.555, 12.888, 9.932], [9.742, 12.523, 4.262], [12.179, 7.239, 8.508], [11.663, 5.899, 0.774], [10.477, 1.737, 3.898], [3.051, 0.18, 6.574]], "Te": [[3.689, 11.391, 3.537], [8.583, 7.262, 3.107], [5.278, 13.338, 2.393], [4.044, 8.21, 9.708], [4.629, 4.443, 6.774], [1.908, 4.846, 12.944], [3.108, 2.212, 0.235], [6.768, 11.094, 1.774], [0.234, 3.933, 8.833], [12.336, 12.198, 8.08], [5.738, 9.006, 11.923], [1.969, 7.776, 11.606], [3.621, 3.013, 2.899], [11.438, 9.452, 0.929], [10.086, 12.663, 9.546], [3.938, 8.598, 5.707], [0.566, 2.161, 4.454], [6.92, 11.515, 7.141], [6.298, 3.737, 2.724], [11.424, 7.543, 2.888], [2.784, 6.469, 7.195], [2.609, 9.029, 0.452]]}}, "run_times": ["a learned potential's quench at 0.5 K/ps in LAMMPS, 4 melts to a run, 4 runs (400 to 401 atoms): 8,144 to 8,285 s each on 4 vCPUs (AMD EPYC).", "a learned potential's quench of 6 small cells in LAMMPS (77 atoms): 256 s on 4 vCPUs (AMD EPYC).", "r²SCAN-D3 relaxation, 6 runs (77 atoms): 196 to 443 s each on 16 vCPUs (AMD EPYC).", "r²SCAN-D3 single point, 6 runs (77 atoms): 10 to 34 s each on 16 vCPUs (AMD EPYC, Intel Xeon).", "HSE06 single point, 6 runs (77 atoms): 30 to 48 s each on 16 vCPUs (AMD EPYC)."]}